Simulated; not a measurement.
{"material": "C2/m Ga₄GeO₈(001) on P4₁2₁2 TeO₂(100)", "family": "junctions of semiconductors and insulators", "design": {"substrate": "TeO2", "film": "Ga4GeO8", "fit": 1}, "method": "One abrupt interface between two stoichiometric slabs in vacuum, at 0 K, with the film strained to the substrate. Indices are on the axes of each space group's standard setting. Each crystal was relaxed beforehand in r²SCAN+rVV10 in VASP. The learned potential PET-MAD ranked its faces and endings, and with D3 chose the arrangement, and but for magnetic metals and some other magnets set the film's thinning and inner displacements and each slab's far face, which DFT holds as they are. r²SCAN+rVV10 in our DFT code (PAW, 480 eV, dipole correction) relaxed up to 6 Å on each side of the interface, and the same atoms of each slab alone, for up to three pairs of endings. The values are those of the pair with the highest work of separation less the cost of its two cuts, which is the potential's less what the bare slabs gain in DFT. Band edges are those of the unstrained bulk crystals in HSE06, plus any spin–orbit shift from r²SCAN in VASP, lined up by the atoms' potentials in each slab's middle, and followed to the interface along any field there.", "check_against_measurements": {"summary": "The valence offsets were compared with published measurements on 103 pairs, whatever face was measured, and the conduction offsets on 40, many of them derived from measured gaps. They were 0.91 and 0.93 eV off (root mean square). Half of the valence offsets were within 0.38 eV, but 19 missed by over 1 eV, and the worst by 3.9 eV. Sorted afterwards, those with a face that is said to be made neutral by a partly filled plane, or with a warning of a field, did no better than predicting no change, and those with a gap of over 6 eV were about 1.2 eV off. The work and the dipole are unchecked. About a fifth of the library was added after this comparison: most of its magnets, ordered alloys and semimetals, every crystal of over 24 atoms, and those with Pr, Nd or a noble gas.", "properties": {"valence offset": {"bar": "missed, with a mean error in a change of 0.92 eV, against a bar of 0.35 and 1.76 for predicting no change", "least_change_taken_as_resolved": "0.95 eV"}, "conduction offset": {"bar": "missed, with a mean error in a change of 0.70 eV, against a bar of 0.35 and 1.42 for predicting no change", "least_change_taken_as_resolved": "0.95 eV"}}}, "known_limit": "Our DFT code often warns that a k-mesh, which is shifted off Γ, lacks the crystal's symmetry. For 107 bulk crystals with that warning, the HSE06 gaps were within 0.1 eV of VASP's. Its effect on the slabs is untested.", "warnings": ["Nothing tests how far the two crystals would react in time, or whether this interface could be grown. Other faces, endings or oxygen contents can give very different values."], "caution": "Some of these results are doubtful; see the notes after them.", "substrate": {"formula": "TeO2", "space_group": "P4_12_12", "lattice_lengths_A": [4.776, 4.776, 7.6], "face": "(100)", "cells_in_the_ending": 1, "outer_planes_before_relaxing": "Te, O at 0.5 Å, O₂ at 1.1 Å, O at 1.6 Å (the cut goes through a plane of Te₂, and leaves it partly filled, with Te)", "on_the_relaxed_bare_face": "each element's outermost atom lies at a depth of 0.0 Å for Te and 0.2 Å for O", "hse06_gap_eV": 4.13, "r2scan_rvv10_gap_without_spin_orbit_coupling_eV": 3.46, "spin_orbit_coupling_included": true, "bare_ionisation_energy_eV": 6.53, "bare_electron_affinity_eV": 2.41}, "film": {"formula": "Ga4GeO8", "space_group": "C2/m", "lattice_lengths_A": [12.183, 3.007, 9.402], "face": "(001)", "cells_in_the_ending": 1, "outer_planes_before_relaxing": "O, Ga at 0.8 Å, GaO at 1.3 Å, O at 1.9 Å", "on_the_relaxed_bare_face": "each element's outermost atom lies at a depth of 0.0 Å for O, 0.9 Å for Ga and 3.5 Å for Ge", "note": "The lattice lengths are the unstrained crystal's, and the bare levels the strained film's.", "hse06_gap_eV": 4.25, "r2scan_rvv10_gap_without_spin_orbit_coupling_eV": 3.02, "spin_orbit_coupling_included": true, "bare_ionisation_energy_eV": 9.34, "bare_electron_affinity_eV": 5.09}, "fit": "4 cells of Ga₄GeO₈(001) on 2 of TeO₂(100), with [1-30] along [001], in 72.6 Å² and 252 atoms; the film is strained by +1.9% and −2.7% in the plane and +0.4% along its normal", "values": {"valence_offset_eV": -2.81, "conduction_offset_eV": -2.68, "work_of_separation_J_per_m2": 0.29, "shortest_distance_across_A": 2.56, "interface_dipole_eV": -0.0, "alignment": "staggered (type II), with the lower conduction edge in Ga₄GeO₈ and the higher valence edge in TeO₂"}, "standard_errors": {}, "definitions": {"valence_offset_eV": "The film's valence edge less the substrate's.", "conduction_offset_eV": "The film's conduction edge less the substrate's.", "work_of_separation_J_per_m2": "The energy to part the interface into two relaxed slabs, with the film still strained.", "shortest_distance_across_A": "The shortest distance between an atom of the substrate and one of the film.", "interface_dipole_eV": "How far joining raises the film's levels against the substrate's, from where a common vacuum level puts them."}, "search": ["the learned potential PET-MAD, with D3's dispersion, relaxed 32 placings, and has a work of separation of 0.42 J/m² for this one", "TeO₂ ends, before relaxing and in one cell of its face, in Te, O at 0.5 Å, O₂ at 1.1 Å, O at 1.6 Å (the cut goes through a plane of Te₂, and leaves it partly filled, with Te)", "Ga₄GeO₈ ends, before relaxing and in one cell of its face, in O, Ga at 0.8 Å, GaO at 1.3 Å, O at 1.9 Å"], "other_endings": [], "bonding": "shortest distance across 2.56 Å (O–Te, the film's atom first); contacts within 1.17 times their covalent radii and 0.7 Å of both atoms' shortest: none", "structure": {"cell_A": [[0.0, 7.6, 0.0], [-9.552, 0.0, 0.0], [0.0, 0.0, 57.6]], "symbols": "Te O O O O Te Te O O O O Te Te O O O O Te Te O O O O Te Te O O O O Te Te O O O O Te Te O O O O Te Te O O O O Te Te O O O O Te Te O O O O Te Te O O O O Te Te O O O O Te Te O O O O Te Te O O O O Te Te O O O O Te Te O O O O Te O Ga O Ga O O Ge O O Ga O Ga O O Ga O Ga O O Ge O O Ga O Ga O O Ga O Ga O O Ge O O Ga O Ga O O Ga O Ga O O Ge O O Ga O Ga O O Ga O Ga O O Ge O O Ga O Ga O O Ga O Ga O O Ge O O Ga O Ga O O Ga O Ga O O Ge O O Ga O Ga O O Ga O Ga O O Ge O O Ga O Ga O O Ga O Ga O O Ge O O Ga O Ga O O Ga O Ga O O Ge O O Ga O Ga O O Ga O Ga O O Ge O O Ga O Ga O O Ga O Ga O O Ge O O Ga O Ga O", "substrate_atoms": 96, "positions_from_the_learned_potential_A": [[-0.1, 7.51, 7.13], [-1.59, 6.4, 7.3], [-3.12, 4.14, 8.1], [-0.72, 1.51, 7.86], [-3.89, 6.99, 8.68], [-2.53, 5.55, 9.08], [-2.3, 2.03, 9.34], [-1.15, 3.41, 9.92], [-4.05, 5.25, 10.52], [-1.66, 0.58, 10.42], [-3.53, 2.41, 10.98], [-4.66, 3.82, 11.58], [-0.13, 0.01, 11.75], [-1.26, 6.19, 12.3], [-3.04, 4.29, 12.85], [-0.66, 1.41, 12.92], [-3.62, 7.11, 13.42], [-2.5, 5.7, 13.97], [-2.28, 1.9, 14.19], [-1.16, 3.31, 14.73], [-4.12, 5.21, 15.23], [-1.73, 0.49, 15.31], [-3.54, 2.39, 15.81], [-4.67, 3.8, 16.36], [-0.11, 0.0, 16.58], [-1.23, 6.19, 17.12], [-3.04, 4.29, 17.62], [-0.66, 1.41, 17.7], [-3.62, 7.11, 18.2], [-2.5, 5.7, 18.74], [-2.28, 1.9, 18.96], [-1.16, 3.31, 19.51], [-4.12, 5.21, 20.01], [-1.73, 0.49, 20.09], [-3.52, 2.39, 20.62], [-4.63, 3.82, 21.21], [-0.12, 0.03, 21.37], [-1.22, 6.2, 21.93], [-3.11, 4.37, 22.49], [-0.76, 1.44, 22.44], [-3.63, 7.18, 23.02], [-2.48, 5.8, 23.62], [-2.29, 1.73, 23.9], [-0.93, 3.19, 24.25], [-3.91, 5.23, 25.07], [-1.69, 0.3, 24.85], [-3.19, 2.47, 25.71], [-4.6, 3.69, 25.93], [-4.88, 7.51, 7.13], [-6.37, 6.4, 7.3], [-7.9, 4.14, 8.1], [-5.49, 1.51, 7.86], [-8.67, 6.99, 8.68], [-7.31, 5.55, 9.08], [-7.08, 2.03, 9.34], [-5.93, 3.41, 9.92], [-8.83, 5.25, 10.52], [-6.43, 0.58, 10.42], [-8.31, 2.41, 10.98], [-9.44, 3.82, 11.58], [-4.91, 0.01, 11.75], [-6.03, 6.19, 12.3], [-7.82, 4.29, 12.85], [-5.43, 1.41, 12.92], [-8.4, 7.11, 13.42], [-7.27, 5.7, 13.97], [-7.05, 1.9, 14.19], [-5.93, 3.31, 14.73], [-8.9, 5.21, 15.23], [-6.51, 0.49, 15.31], [-8.32, 2.39, 15.81], [-9.44, 3.8, 16.36], [-4.88, 0.0, 16.58], [-6.01, 6.19, 17.12], [-7.82, 4.29, 17.62], [-5.43, 1.41, 17.7], [-8.4, 7.11, 18.2], [-7.27, 5.7, 18.74], [-7.05, 1.9, 18.96], [-5.93, 3.31, 19.51], [-8.9, 5.21, 20.01], [-6.51, 0.49, 20.09], [-8.29, 2.39, 20.62], [-9.39, 3.82, 21.21], [-4.88, 0.01, 21.36], [-6.0, 6.19, 21.93], [-7.87, 4.38, 22.47], [-5.5, 1.44, 22.41], [-8.36, 7.23, 22.97], [-7.25, 5.84, 23.6], [-6.96, 1.77, 23.9], [-5.56, 3.09, 24.32], [-8.89, 5.38, 24.89], [-6.45, 0.27, 24.82], [-7.96, 2.71, 25.64], [-9.46, 3.82, 25.74], [-0.15, 4.94, 50.47], [-8.84, 3.77, 49.42], [-7.71, 2.27, 49.75], [-8.23, 0.46, 49.53], [-0.57, 2.94, 48.38], [-0.73, 5.65, 47.68], [-1.31, 3.89, 46.94], [-9.02, 4.01, 46.35], [-1.77, 4.5, 45.27], [-8.52, 3.29, 44.78], [-9.11, 1.57, 44.59], [-0.83, 5.78, 44.15], [-9.25, 4.29, 43.36], [-6.94, 1.22, 42.79], [-1.03, 3.53, 42.01], [-9.46, 2.04, 41.57], [-7.66, 2.22, 41.38], [-0.1, 4.81, 40.9], [-7.19, 1.54, 39.74], [-0.53, 5.4, 39.22], [-1.04, 3.55, 38.7], [-8.14, 0.28, 37.54], [-0.56, 2.87, 37.06], [-8.32, 3.05, 36.87], [-7.2, 1.56, 36.43], [-1.29, 3.87, 35.64], [-8.53, 0.8, 35.07], [-0.24, 5.01, 34.29], [-8.67, 3.52, 33.85], [-9.26, 1.8, 33.66], [-1.63, 4.32, 33.1], [-8.75, 1.07, 32.07], [-9.3, 6.9, 31.49], [-0.33, 5.13, 30.75], [-7.66, 2.16, 30.02], [-9.55, 4.62, 28.97], [-0.53, 2.81, 28.68], [-8.94, 1.3, 29.0], [-0.9, 5.79, 27.94], [-2.53, 3.04, 50.47], [-1.68, 1.87, 49.42], [-0.55, 0.37, 49.75], [-1.06, 6.16, 49.53], [-2.96, 1.04, 48.38], [-3.11, 3.75, 47.68], [-3.7, 1.99, 46.94], [-1.86, 2.11, 46.35], [-4.16, 2.6, 45.27], [-1.36, 1.39, 44.78], [-1.95, 7.27, 44.59], [-3.22, 3.88, 44.15], [-2.08, 2.39, 43.36], [-9.33, 6.92, 42.79], [-3.42, 1.63, 42.01], [-2.3, 0.14, 41.57], [-0.5, 0.32, 41.38], [-2.49, 2.91, 40.9], [-0.02, 7.24, 39.74], [-2.92, 3.5, 39.22], [-3.42, 1.65, 38.7], [-0.97, 5.98, 37.54], [-2.95, 0.97, 37.06], [-1.15, 1.15, 36.87], [-0.03, 7.26, 36.43], [-3.68, 1.97, 35.64], [-1.37, 6.5, 35.07], [-2.63, 3.11, 34.29], [-1.5, 1.62, 33.85], [-2.09, 7.5, 33.66], [-4.01, 2.42, 33.09], [-1.58, 6.77, 32.08], [-2.13, 5.0, 31.5], [-2.76, 3.26, 30.67], [-0.5, 0.24, 30.02], [-2.4, 2.72, 28.87], [-2.9, 0.91, 28.65], [-1.76, 7.01, 28.95], [-3.32, 4.02, 27.95], [-4.92, 1.14, 50.47], [-4.07, 7.57, 49.42], [-2.94, 6.07, 49.75], [-3.45, 4.26, 49.53], [-5.34, 6.74, 48.38], [-5.5, 1.85, 47.68], [-6.08, 0.09, 46.94], [-4.25, 0.21, 46.35], [-6.54, 0.7, 45.27], [-3.75, 7.09, 44.78], [-4.33, 5.37, 44.59], [-5.6, 1.98, 44.15], [-4.47, 0.49, 43.36], [-2.16, 5.02, 42.79], [-5.81, 7.33, 42.01], [-4.69, 5.84, 41.57], [-2.89, 6.02, 41.38], [-4.88, 1.01, 40.9], [-2.41, 5.34, 39.74], [-5.3, 1.6, 39.22], [-5.81, 7.35, 38.7], [-3.36, 4.08, 37.54], [-5.34, 6.67, 37.06], [-3.54, 6.85, 36.87], [-2.42, 5.36, 36.43], [-6.07, 0.07, 35.64], [-3.76, 4.6, 35.07], [-5.01, 1.21, 34.29], [-3.89, 7.32, 33.85], [-4.48, 5.6, 33.66], [-6.4, 0.52, 33.1], [-3.97, 4.87, 32.07], [-4.53, 3.08, 31.49], [-5.13, 1.35, 30.69], [-2.86, 5.98, 30.04], [-4.77, 0.82, 28.88], [-5.31, 6.63, 28.65], [-4.19, 5.17, 29.09], [-5.6, 2.11, 27.92], [-7.31, 6.84, 50.47], [-6.45, 5.67, 49.42], [-5.32, 4.17, 49.75], [-5.84, 2.36, 49.53], [-7.73, 4.84, 48.38], [-7.89, 7.55, 47.68], [-8.47, 5.79, 46.94], [-6.64, 5.91, 46.35], [-8.93, 6.4, 45.27], [-6.13, 5.19, 44.78], [-6.72, 3.47, 44.59], [-7.99, 0.08, 44.15], [-6.86, 6.19, 43.36], [-4.55, 3.12, 42.79], [-8.2, 5.43, 42.01], [-7.07, 3.94, 41.57], [-5.28, 4.12, 41.38], [-7.26, 6.71, 40.9], [-4.8, 3.44, 39.74], [-7.69, 7.3, 39.22], [-8.2, 5.45, 38.7], [-5.75, 2.18, 37.54], [-7.73, 4.77, 37.06], [-5.93, 4.95, 36.87], [-4.81, 3.46, 36.43], [-8.45, 5.77, 35.64], [-6.14, 2.7, 35.07], [-7.4, 6.91, 34.29], [-6.28, 5.42, 33.85], [-6.87, 3.7, 33.66], [-8.79, 6.23, 33.1], [-6.36, 2.96, 32.08], [-6.91, 1.18, 31.48], [-7.51, 7.04, 30.7], [-5.3, 4.06, 30.05], [-7.19, 6.54, 28.86], [-7.68, 4.71, 28.63], [-6.56, 3.21, 29.0], [-8.07, 0.18, 27.92]], "relaxed_positions_A": [[-0.1, 7.51, 7.13], [-1.59, 6.4, 7.3], [-3.12, 4.14, 8.1], [-0.72, 1.51, 7.86], [-3.89, 6.99, 8.68], [-2.53, 5.55, 9.08], [-2.3, 2.03, 9.34], [-1.15, 3.41, 9.92], [-4.05, 5.25, 10.52], [-1.66, 0.58, 10.42], [-3.53, 2.41, 10.98], [-4.66, 3.82, 11.58], [-0.13, 0.01, 11.75], [-1.26, 6.19, 12.3], [-3.04, 4.29, 12.85], [-0.66, 1.41, 12.92], [-3.62, 7.11, 13.42], [-2.5, 5.7, 13.97], [-2.28, 1.9, 14.19], [-1.16, 3.31, 14.73], [-4.12, 5.21, 15.23], [-1.73, 0.49, 15.31], [-3.54, 2.39, 15.81], [-4.67, 3.8, 16.36], [-0.11, 0.0, 16.58], [-1.23, 6.19, 17.12], [-3.04, 4.29, 17.62], [-0.66, 1.41, 17.7], [-3.62, 7.11, 18.2], [-2.5, 5.7, 18.74], [-2.28, 1.9, 18.96], [-1.16, 3.31, 19.51], [-4.12, 5.21, 20.01], [-1.73, 0.49, 20.09], [-3.52, 2.4, 20.64], [-4.65, 3.82, 21.17], [-0.11, 0.02, 21.33], [-1.18, 6.19, 21.94], [-3.11, 4.38, 22.49], [-0.73, 1.41, 22.44], [-3.57, 7.22, 22.98], [-2.47, 5.8, 23.57], [-2.24, 1.74, 23.86], [-0.91, 3.23, 24.18], [-3.97, 5.31, 25.02], [-1.63, 0.44, 24.94], [-3.23, 2.57, 25.65], [-4.66, 3.76, 25.8], [-4.88, 7.51, 7.13], [-6.37, 6.4, 7.3], [-7.9, 4.14, 8.1], [-5.49, 1.51, 7.86], [-8.67, 6.99, 8.68], [-7.31, 5.55, 9.08], [-7.08, 2.03, 9.34], [-5.93, 3.41, 9.92], [-8.83, 5.25, 10.52], [-6.43, 0.58, 10.42], [-8.31, 2.41, 10.98], [-9.44, 3.82, 11.58], [-4.91, 0.01, 11.75], [-6.03, 6.19, 12.3], [-7.82, 4.29, 12.85], [-5.43, 1.41, 12.92], [-8.4, 7.11, 13.42], [-7.27, 5.7, 13.97], [-7.05, 1.9, 14.19], [-5.93, 3.31, 14.73], [-8.9, 5.21, 15.23], [-6.51, 0.49, 15.31], [-8.32, 2.39, 15.81], [-9.44, 3.8, 16.36], [-4.88, 0.0, 16.58], [-6.01, 6.19, 17.12], [-7.82, 4.29, 17.62], [-5.43, 1.41, 17.7], [-8.4, 7.11, 18.2], [-7.27, 5.7, 18.74], [-7.05, 1.9, 18.96], [-5.93, 3.31, 19.51], [-8.9, 5.21, 20.01], [-6.51, 0.49, 20.09], [-8.3, 2.4, 20.63], [-9.42, 3.81, 21.17], [-4.89, 0.02, 21.33], [-5.95, 6.18, 21.93], [-7.86, 4.37, 22.47], [-5.53, 1.41, 22.43], [-8.3, 7.25, 22.93], [-7.25, 5.81, 23.55], [-6.97, 1.76, 23.89], [-5.64, 3.2, 24.24], [-8.87, 5.42, 24.88], [-6.38, 0.41, 24.93], [-8.01, 2.78, 25.73], [-9.5, 3.88, 25.7], [-0.17, 4.95, 50.43], [-8.86, 3.78, 49.37], [-7.73, 2.28, 49.7], [-8.25, 0.47, 49.48], [-0.59, 2.95, 48.33], [-0.75, 5.66, 47.63], [-1.33, 3.9, 46.89], [-9.05, 4.02, 46.31], [-1.79, 4.51, 45.22], [-8.54, 3.3, 44.73], [-9.13, 1.58, 44.54], [-0.85, 5.79, 44.1], [-9.27, 4.3, 43.32], [-6.96, 1.23, 42.74], [-1.05, 3.54, 41.96], [-9.48, 2.05, 41.52], [-7.68, 2.23, 41.33], [-0.12, 4.82, 40.85], [-7.21, 1.55, 39.69], [-0.55, 5.41, 39.17], [-1.06, 3.56, 38.65], [-8.16, 0.29, 37.5], [-0.59, 2.88, 37.01], [-8.34, 3.06, 36.82], [-7.22, 1.57, 36.38], [-1.31, 3.88, 35.59], [-8.55, 0.81, 35.02], [-0.26, 5.02, 34.24], [-8.69, 3.53, 33.8], [-9.28, 1.81, 33.61], [-1.66, 4.33, 33.08], [-8.76, 1.07, 32.05], [-9.31, 6.9, 31.44], [-0.35, 5.13, 30.73], [-7.67, 2.15, 29.99], [-9.57, 4.62, 28.92], [-0.55, 2.82, 28.69], [-8.96, 1.32, 28.94], [-0.92, 5.82, 27.94], [-2.56, 3.05, 50.43], [-1.7, 1.88, 49.37], [-0.57, 0.38, 49.7], [-1.08, 6.17, 49.48], [-2.98, 1.05, 48.33], [-3.14, 3.76, 47.63], [-3.72, 2.0, 46.89], [-1.88, 2.12, 46.31], [-4.18, 2.61, 45.22], [-1.38, 1.4, 44.73], [-1.97, 7.28, 44.54], [-3.24, 3.89, 44.1], [-2.11, 2.4, 43.32], [-9.35, 6.93, 42.74], [-3.44, 1.64, 41.96], [-2.32, 0.15, 41.52], [-0.52, 0.33, 41.33], [-2.51, 2.92, 40.85], [-0.04, 7.25, 39.69], [-2.94, 3.51, 39.17], [-3.45, 1.66, 38.65], [-1.0, 5.99, 37.5], [-2.97, 0.98, 37.01], [-1.17, 1.16, 36.82], [-0.06, 7.27, 36.38], [-3.7, 1.98, 35.59], [-1.39, 6.51, 35.02], [-2.65, 3.12, 34.24], [-1.53, 1.63, 33.8], [-2.11, 7.51, 33.61], [-4.04, 2.43, 33.07], [-1.59, 6.76, 32.06], [-2.15, 5.0, 31.45], [-2.77, 3.26, 30.67], [-0.51, 0.24, 30.0], [-2.42, 2.73, 28.82], [-2.93, 0.93, 28.65], [-1.79, 7.04, 28.93], [-3.31, 4.05, 27.96], [-4.94, 1.15, 50.43], [-4.09, 7.58, 49.37], [-2.96, 6.08, 49.7], [-3.47, 4.27, 49.48], [-5.37, 6.75, 48.33], [-5.52, 1.86, 47.63], [-6.11, 0.1, 46.89], [-4.27, 0.22, 46.31], [-6.57, 0.71, 45.22], [-3.77, 7.1, 44.73], [-4.36, 5.38, 44.54], [-5.63, 1.99, 44.1], [-4.5, 0.5, 43.32], [-2.18, 5.03, 42.74], [-5.83, 7.34, 41.96], [-4.71, 5.85, 41.52], [-2.91, 6.03, 41.33], [-4.9, 1.02, 40.85], [-2.43, 5.35, 39.69], [-5.33, 1.61, 39.17], [-5.83, 7.36, 38.65], [-3.38, 4.09, 37.5], [-5.36, 6.68, 37.01], [-3.56, 6.86, 36.82], [-2.44, 5.37, 36.38], [-6.09, 0.08, 35.59], [-3.78, 4.61, 35.02], [-5.04, 1.22, 34.24], [-3.91, 7.33, 33.8], [-4.5, 5.61, 33.61], [-6.43, 0.52, 33.07], [-3.99, 4.87, 32.05], [-4.55, 3.08, 31.44], [-5.14, 1.34, 30.68], [-2.89, 5.99, 30.03], [-4.79, 0.83, 28.83], [-5.33, 6.63, 28.66], [-4.21, 5.18, 29.06], [-5.63, 2.11, 27.9], [-7.33, 6.85, 50.43], [-6.48, 5.68, 49.37], [-5.35, 4.18, 49.7], [-5.86, 2.37, 49.48], [-7.75, 4.85, 48.33], [-7.91, 7.56, 47.63], [-8.49, 5.8, 46.89], [-6.66, 5.92, 46.31], [-8.95, 6.41, 45.22], [-6.16, 5.2, 44.73], [-6.74, 3.48, 44.54], [-8.01, 0.09, 44.1], [-6.88, 6.2, 43.32], [-4.57, 3.13, 42.74], [-8.22, 5.44, 41.96], [-7.1, 3.95, 41.52], [-5.3, 4.13, 41.33], [-7.29, 6.72, 40.85], [-4.82, 3.45, 39.69], [-7.71, 7.31, 39.17], [-8.22, 5.46, 38.65], [-5.77, 2.19, 37.5], [-7.75, 4.78, 37.01], [-5.95, 4.96, 36.82], [-4.83, 3.47, 36.38], [-8.48, 5.78, 35.59], [-6.17, 2.71, 35.02], [-7.42, 6.92, 34.24], [-6.3, 5.43, 33.8], [-6.89, 3.71, 33.61], [-8.81, 6.23, 33.08], [-6.38, 2.95, 32.05], [-6.93, 1.18, 31.43], [-7.52, 7.04, 30.69], [-5.32, 4.06, 30.02], [-7.2, 6.54, 28.83], [-7.71, 4.72, 28.64], [-6.59, 3.23, 28.94], [-8.09, 0.17, 27.89]], "largest_force_eV_per_A": 0.044}, "notes_on_the_results": {"warnings": ["TeO₂'s bare levels, and so the dipole, are those of its partly filled plane, and may be far from a real surface's. So may the line-up, where the crystals hardly bond."]}, "run_times": ["structure search with the learned potential PET-MAD and D3 (252 atoms): 970 s on 16 vCPUs (AMD EPYC).", "r²SCAN+rVV10 potentials and edges of a bulk crystal in our DFT code, 2 runs (12 to 13 atoms): 5 to 10 s each on 16 vCPUs (AMD EPYC, Intel Xeon).", "HSE06 band edges of a bulk crystal in our DFT code, 2 runs (12 to 13 atoms): 10 to 13 s each on 16 vCPUs (AMD EPYC, Intel Xeon).", "r²SCAN+rVV10 relaxation of a slab in our DFT code, 3 runs (96 to 252 atoms): 94 to 1,270 s each on 16 vCPUs (Intel Xeon).", "r²SCAN+rVV10 single point of a slab in our DFT code, 3 runs (96 to 252 atoms): 45 to 375 s each on 16 vCPUs (Intel Xeon)."]}